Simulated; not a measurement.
{"series": "Ideal strengths of zinc-blende AlP", "what_changes": "the load", "about": "These values are gathered from the members' own records, and the series may have further members that aren't given here. A pair of members is compared in the methods that have both. The methods disagree on it if two put it in opposite orders, each by more than any stated margin, and it's otherwise too close to tell if one is within that margin. Signs are counted likewise. A percentage is null where the mean size is within the margin. Agreement between methods doesn't show that they're right.", "quantities": [{"quantity": "the peak stress, in GPa", "methods_and_checks": [{"for": ["tension along [1 0 0]", "tension along [1 1 0]", "tension along [1 1 1]"], "about": "The ideal strength is the first peak of the true stress against the engineering strain, along a path that keeps the cell's periodicity and the symmetry that the load leaves. It is an upper bound for a crystal with no defects, and real ones usually fail far below it. Each functional followed its own path in VASP 6.6.1 (a patched build), but any value of HSE06's is an estimate from a single point. On the cases calculated so far, the main method missed its check against published measurements, most of them taken from abstracts or at second hand: the limit in tension should be at least the strength of the best whiskers, nanowires and sheets, and was 2.4 times that at the median of 31 axes. But it was over 10% below in 5, mostly fcc metals along [1 1 0], whose measurements are themselves doubtful. Over all, the order was right in 84% of the pairs whose measurements differ by over 30%."}, {"for": ["shear on (1 1 1) along [-1 -1 2]", "shear on (1 1 1) along [1 -1 0]", "shear on (1 1 1) along [1 1 -2]"], "about": "The ideal strength is the first peak of the true stress against the engineering strain, along a path that keeps the cell's periodicity and the symmetry that the load leaves. It is an upper bound for a crystal with no defects, and real ones usually fail far below it. Each functional followed its own path in VASP 6.6.1 (a patched build), but any value of HSE06's is an estimate from a single point. On the cases calculated so far, the main method missed its check against published measurements, most of them taken from abstracts or at second hand: a crystal's lowest limit in shear differed from the stress at an indenter's first pop-in by 38% (1.9 GPa) at the median of 22 crystals, and was the higher in 12, and the order was right in 83% of the pairs whose measurements differ by over 30%."}], "members": [{"member": "tension along [1 0 0]", "note": "In r²SCAN the path becomes unstable at about 30.9% strain and 33.2 GPa, which is 96% of its highest stress, by a soft phonon at q = (0, 1, 0). Beyond that the crystal would leave this path. It may fail there, or turn into a less symmetric form that carries more, which wasn't followed. HSE06's estimate is rough, since on its coarser k-mesh the same estimate of r²SCAN's own stress is 7% off.", "r2SCAN": 34.6, "PBEsol": 29.9, "RPBE": 29.1, "HSE06": 34.5}, {"member": "tension along [1 1 0]", "r2SCAN": 19.0, "PBEsol": 14.8, "RPBE": 16.5, "HSE06": 19.0}, {"member": "tension along [1 1 1]", "r2SCAN": 18.3, "PBEsol": 17.7, "RPBE": 15.4, "HSE06": 18.4}, {"member": "shear on (1 1 1) along [-1 -1 2]", "note": "In r²SCAN the path becomes unstable at about 27.8% strain and 14.3 GPa, which is 92% of its highest stress, by a long elastic wave that runs along about (-0.4, 0, 0.9) in x, y and z and moves the atoms along (0, 1, 0). Beyond that the crystal would leave this path. It may fail there, or turn into a less symmetric form that carries more, which wasn't followed.", "r2SCAN": 15.5, "PBEsol": 12.2, "RPBE": 13.1, "HSE06": 16.3}, {"member": "shear on (1 1 1) along [1 -1 0]", "r2SCAN": 8.93, "PBEsol": 6.55, "RPBE": 7.73, "HSE06": 8.7}, {"member": "shear on (1 1 1) along [1 1 -2]", "note": "The peak is far out, so a distortion that the path forbids may well set in much earlier.", "r2SCAN": 8.0, "PBEsol": 5.61, "RPBE": 6.73, "HSE06": 7.84}], "agreement": {"margin": 0.2, "all methods": {"on_each_member's_sign": {"agree": 6, "disagree": 0}, "on_each_pair's_order": {"agree": 14, "disagree": 1}}, "PBEsol against r2SCAN": {"on_each_member's_sign": {"agree": 6, "disagree": 0}, "on_each_pair's_order": {"agree": 14, "disagree": 1}, "mean_difference": -2.93, "mean_absolute_difference_as_percent_of_the_mean_size": 16.8, "mean_absolute_difference_in_changes_between_members_as_percent_of_their_mean_size": 16.2}, "RPBE against r2SCAN": {"on_each_member's_sign": {"agree": 6, "disagree": 0}, "on_each_pair's_order": {"agree": 15, "disagree": 0}, "mean_difference": -2.63, "mean_absolute_difference_as_percent_of_the_mean_size": 15.1, "mean_absolute_difference_in_changes_between_members_as_percent_of_their_mean_size": 16.0}, "HSE06 against r2SCAN": {"on_each_member's_sign": {"agree": 6, "disagree": 0}, "on_each_pair's_order": {"agree": 15, "disagree": 0}, "mean_difference": 0.0683, "mean_absolute_difference_as_percent_of_the_mean_size": 1.3, "mean_absolute_difference_in_changes_between_members_as_percent_of_their_mean_size": 3.6}}}, {"quantity": "the strain at the peak, in per cent", "methods_and_checks": [{"for": ["tension along [1 0 0]", "tension along [1 1 0]", "tension along [1 1 1]"], "about": "The ideal strength is the first peak of the true stress against the engineering strain, along a path that keeps the cell's periodicity and the symmetry that the load leaves. It is an upper bound for a crystal with no defects, and real ones usually fail far below it. Each functional followed its own path in VASP 6.6.1 (a patched build), but any value of HSE06's is an estimate from a single point. On the cases calculated so far, the main method missed its check against published measurements, most of them taken from abstracts or at second hand: the limit in tension should be at least the strength of the best whiskers, nanowires and sheets, and was 2.4 times that at the median of 31 axes. But it was over 10% below in 5, mostly fcc metals along [1 1 0], whose measurements are themselves doubtful. Over all, the order was right in 84% of the pairs whose measurements differ by over 30%."}, {"for": ["shear on (1 1 1) along [-1 -1 2]", "shear on (1 1 1) along [1 -1 0]", "shear on (1 1 1) along [1 1 -2]"], "about": "The ideal strength is the first peak of the true stress against the engineering strain, along a path that keeps the cell's periodicity and the symmetry that the load leaves. It is an upper bound for a crystal with no defects, and real ones usually fail far below it. Each functional followed its own path in VASP 6.6.1 (a patched build), but any value of HSE06's is an estimate from a single point. On the cases calculated so far, the main method missed its check against published measurements, most of them taken from abstracts or at second hand: a crystal's lowest limit in shear differed from the stress at an indenter's first pop-in by 38% (1.9 GPa) at the median of 22 crystals, and was the higher in 12, and the order was right in 83% of the pairs whose measurements differ by over 30%."}], "members": [{"member": "tension along [1 0 0]", "note": "In r²SCAN the path becomes unstable at about 30.9% strain and 33.2 GPa, which is 96% of its highest stress, by a soft phonon at q = (0, 1, 0). Beyond that the crystal would leave this path. It may fail there, or turn into a less symmetric form that carries more, which wasn't followed. HSE06's estimate is rough, since on its coarser k-mesh the same estimate of r²SCAN's own stress is 7% off.", "r2SCAN": 37.5, "PBEsol": 32.5, "RPBE": 35.0}, {"member": "tension along [1 1 0]", "r2SCAN": 27.5, "PBEsol": 20.0, "RPBE": 25.0}, {"member": "tension along [1 1 1]", "r2SCAN": 17.5, "PBEsol": 17.5, "RPBE": 16.4}, {"member": "shear on (1 1 1) along [-1 -1 2]", "note": "In r²SCAN the path becomes unstable at about 27.8% strain and 14.3 GPa, which is 92% of its highest stress, by a long elastic wave that runs along about (-0.4, 0, 0.9) in x, y and z and moves the atoms along (0, 1, 0). Beyond that the crystal would leave this path. It may fail there, or turn into a less symmetric form that carries more, which wasn't followed.", "r2SCAN": 32.9, "PBEsol": 29.6, "RPBE": 31.5}, {"member": "shear on (1 1 1) along [1 -1 0]", "r2SCAN": 35.0, "PBEsol": 28.0, "RPBE": 31.5}, {"member": "shear on (1 1 1) along [1 1 -2]", "note": "The peak is far out, so a distortion that the path forbids may well set in much earlier.", "r2SCAN": 42.0, "PBEsol": 31.5, "RPBE": 35.0}], "agreement": {"margin": 2.0, "all methods": {"on_each_member's_sign": {"agree": 6, "disagree": 0}, "on_each_pair's_order": {"agree": 12, "disagree": 0, "too_close_to_tell": 3}}, "PBEsol against r2SCAN": {"on_each_member's_sign": {"agree": 6, "disagree": 0}, "on_each_pair's_order": {"agree": 12, "disagree": 0, "too_close_to_tell": 3}, "mean_difference": -5.55, "mean_absolute_difference_as_percent_of_the_mean_size": 17.3, "mean_absolute_difference_in_changes_between_members_as_percent_of_their_mean_size": 43.4}, "RPBE against r2SCAN": {"on_each_member's_sign": {"agree": 6, "disagree": 0}, "on_each_pair's_order": {"agree": 13, "disagree": 0, "too_close_to_tell": 2}, "mean_difference": -3.0, "mean_absolute_difference_as_percent_of_the_mean_size": 9.4, "mean_absolute_difference_in_changes_between_members_as_percent_of_their_mean_size": 23.2}}}]}